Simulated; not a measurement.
{"formula": "Sr2BiSb2", "space_group": "Immm", "property": "Bader charges", "method": {"name": "r²SCAN+rVV10, with Bader's analysis of the density", "program": "our DFT code", "known_error": "In our tests on over 100 crystals, our DFT code's and VASP's mean charges of an element differed by 0.01 e in the median, and by about 0.3 e at most, in perchlorates, where our DFT code's match a calculation with all the electrons."}, "notes": ["A Bader charge is not an oxidation state: in a salt it's usually smaller, and in an alloy it also counts how the atoms share the space.", "Our own script averages the atoms' charges, and gives any maximum of the density on a bond between two like atoms of a non-metal or metalloid to those atoms.", "Electrons between the atoms, as in an electride, count as an atom's unless the density has a maximum there.", "The values leave out spin–orbit coupling."], "values": {"mean_charges_e": {"Sr": 1.39, "Bi": -0.5, "Sb": -1.14}, "mean_basin_volumes_Å3": {"Sr": 21.0, "Bi": 38.9, "Sb": 42.5}}, "structure": {"cell": {"a": 4.548, "b": 7.707, "c": 9.464}, "sites": [["Sr", "4i", 0, 0, 0.2787], ["Bi", "2b", 0, 0.5, 0.5], ["Sb", "4g", 0, 0.3, 0]], "relaxed_in": "r²SCAN+rVV10", "starting_structure": "a guess, made by putting other elements into another crystal's structure, and relaxing or resizing it with learned potentials"}, "ground_state": {"method": "r²SCAN+rVV10", "program": "our DFT code", "energy_above_hull_meV_per_atom": 4, "magnetic_order": "none"}, "run_times": {"this_property": ["Our DFT code, r²SCAN+rVV10 single point with Bader charges (5 atoms, 576 k-points): 20 s on 4 vCPUs (AMD EPYC)."]}}